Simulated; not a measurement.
{"formula": "Zr2(PO4)2(SeO4)", "space_group": "Cc", "property": "surface energy and band edges", "of": {"face": "(1 0 -1)", "terminations": ["ZrO, with O at 0.25 Å beneath it as cut", "O, with Zr at 0.21 Å, O at 0.40 Å and O at 0.76 Å beneath it as cut"]}, "method": {"name": "r²SCAN on a slab", "program": "dft"}, "notes": ["The cut breaks 6.9 Zr–O (1.98 to 2.15 Å) bonds per nm², for the two new faces together.", "The slab's two sides differ, so its energy and stress are their means, and any pair of numbers is in the order of the terminations.", "The slab is bare and stoichiometric. A learned potential (PET-OMat) chose its cut.", "The remaining notes are on the crystal's structure and ground state.", "The gap in r²SCAN is typically 20 to 30% too narrow, by our tests."], "caution": "Some of these results are doubtful; see the notes after them.", "values": {"mean_surface_energy_J_per_m2": null, "ionisation_energy_eV": null, "electron_affinity_eV": null}, "structure": {"cell": {"a": 15.538, "b": 9.019, "c": 9.275, "beta": 124.07}, "sites": [["Zr", "4a", 0, 0.2306, 0], ["Zr", "4a", 0.2155, 0.2543, 0.6441], ["P", "4a", 0.1124, 0.0274, 0.8272], ["P", "4a", 0.2472, 0.3933, 0.3257], ["Se", "4a", 0.4588, 0.0964, 0.8075], ["O", "4a", 0.0332, 0.068, 0.1702], ["O", "4a", 0.0485, 0.1234, 0.8715], ["O", "4a", 0.0617, 0.3231, 0.4692], ["O", "4a", 0.1473, 0.3209, 0.1747], ["O", "4a", 0.1702, 0.1279, 0.7764], ["O", "4a", 0.1859, 0.072, 0.4809], ["O", "4a", 0.2422, 0.4389, 0.7904], ["O", "4a", 0.2549, 0.368, 0.4967], ["O", "4a", 0.3447, 0.3296, 0.3446], ["O", "4a", 0.3646, 0.1668, 0.8156], ["O", "4a", 0.463, 0.0821, 0.3317], ["O", "4a", 0.4433, 0.127, 0.6218]], "relaxed_in": "r²SCAN", "starting_structure": "a guess, made by putting other elements into another crystal's structure, and relaxing or resizing it with learned potentials", "slab": {"atoms": 170, "thickness_A": 23.2, "surface_cell": {"a": 9.02, "b": 12.88, "gamma": 90.0}}}, "ground_state": {"method": "r²SCAN", "program": "dft", "energy_above_hull_meV_per_atom": 0, "magnetic_order": "none"}, "notes_on_the_results": {"notes": ["As cut, the slab has an electric field inside, from a polar cut or from charge that passes between its sides, and it wasn't relaxed. Another termination of this face needn't have one. Such a field tilts a slab's levels, and makes its energy depend on its thickness. So its figures are unreliable, and none is given as a value."], "on_the_method": {"known_error": "None applies, since it gives no value."}}, "run_times": {"this_property": ["The learned potential PET-OMat, first guess at the structure, which DFT may not use (34 atoms): 16 s on 4 vCPUs (AMD EPYC).", "The learned potential PET-OMat, screening and relaxations of candidate slabs, 6 runs: from 2.7 min (at most 128 atoms, 1 face) to 19 min (at most 128 atoms, 13 faces) on 16 vCPUs (AMD EPYC), summing to 41 min.", "r²SCAN single point, 21 runs: from 18 s (34 atoms, 36 k-points) to 13 min (170 atoms, 35 k-points, cell with vacuum) on 16 vCPUs (Intel Xeon), summing to 79 min.", "r²SCAN relaxation in a fixed cell, 2 runs (4 k-points, cell with vacuum, 7 steps): 54 s (68 atoms) and 63 s (102 atoms) on 16 vCPUs (Intel Xeon).", "r²SCAN single point with band energies (102 atoms, 9 k-points, bands at 20 k-points, cell with vacuum): 3.8 min on 16 vCPUs (Intel Xeon).", "r²SCAN single point with band energies, 2 runs (34 atoms, bands at 1 k-point): 29 s (12 k-points) and 34 s (16 k-points) on 4 vCPUs (Intel Xeon).", "HSE06 single point with band energies (34 atoms, 12 k-points, bands at 1 k-point): 83 s on 16 vCPUs (Intel Xeon).", "HSE06 single point (68 atoms, 4 k-points, cell with vacuum): 3.0 min on 16 vCPUs (Intel Xeon).", "Together these used 35 vCPU-hours.", "These runs were for 6 cuts of its faces together."]}}